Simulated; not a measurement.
{"formula": "Cs2Pd(NO3)4", "space_group": "P2_1/c", "property": "Bader charges", "method": {"name": "r²SCAN, with Bader's analysis of the density", "program": "our DFT code", "known_error": "In our tests on over 100 crystals, our DFT code's and VASP's mean charges of an element differed by 0.01 e in the median, and by about 0.3 e at most, in perchlorates, where our DFT code's match a calculation with all the electrons."}, "notes": ["Sites are numbered by element in the order of the structure's list, and are given only where an element's atoms differ by 0.05 e or more.", "A Bader charge is not an oxidation state: in a salt it's usually smaller, and in an alloy it also counts how the atoms share the space.", "Our own script averages the atoms' charges, and gives any maximum of the density on a bond between two like atoms of a non-metal or metalloid to those atoms.", "The remaining notes are on the crystal's structure and ground state.", "In our tests on compounds of Rh, Ir, Pd, Pt or Au with oxygen or a halogen, the gap in r²SCAN was typically 30 to 50% narrower than HSE06's, which may itself be too wide."], "values": {"mean_charges_e": {"Cs": 0.94, "Pd": 1.02, "N": 0.89, "O": -0.54}, "charges_of_unlike_sites_e": {"O1": -0.5, "O2": -0.57, "O3": -0.56, "O4": -0.54, "O5": -0.53, "O6": -0.53}, "mean_basin_volumes_Å3": {"Cs": 37.0, "Pd": 19.2, "N": 5.9, "O": 16.2}}, "structure": {"cell": {"a": 7.938, "b": 8.356, "c": 10.271, "beta": 102.73}, "sites": [["Cs", "4e", 0.3435, 0.0748, 0.6837], ["Pd", "2a", 0, 0, 0], ["N", "4e", 0.1703, 0.0231, 0.2769], ["N", "4e", 0.3233, 0.6508, 0.4882], ["O", "4e", 0.0659, 0.5801, 0.7894], ["O", "4e", 0.1646, 0.0892, 0.1602], ["O", "4e", 0.2021, 0.5583, 0.4213], ["O", "4e", 0.2867, 0.0729, 0.3684], ["O", "4e", 0.3083, 0.7099, 0.5946], ["O", "4e", 0.4488, 0.6719, 0.4379]], "relaxed_in": "r²SCAN", "starting_structure": "a guess, made by putting other elements into another crystal's structure, and relaxing or resizing it with learned potentials"}, "ground_state": {"method": "r²SCAN", "program": "our DFT code", "energy_above_hull_meV_per_atom": 0, "magnetic_order": "none"}, "notes_on_the_results": {"notes": ["The basins leave out 6% of the cell, where the density is under 0.001 electrons per bohr³."]}, "run_times": {"this_property": ["Our DFT code, r²SCAN single point with Bader charges (38 atoms, 60 k-points): 32 s on 16 vCPUs (Intel Xeon)."]}}